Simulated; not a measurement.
{"material": "perovskite CaTiO₃ with 1 Ba for Ca and 1 Zr for Ti in 8 formula units, with its cations in a quasi-random order, stress-free", "wanted": "its energy against competing phases", "series": ["perovskite ATiO₃ with 1 Ba for A and 1 Zr for Ti in 8 formula units, with its cations in a quasi-random order, stress-free: A changes", "perovskite CaTiO₃ with 1 M for Ca and 1 Zr for Ti in 8 formula units, with its cations in a quasi-random order, stress-free: M changes", "perovskite CaTiO₃ with n times 1 Ba for Ca and 1 Zr for Ti, with its cations in a quasi-random order, stress-free: the share changes", "perovskite CaTiO₃ with 1 Ba for Ca and 1 M for Ti in 8 formula units, with its cations in a quasi-random order, stress-free: M changes", "perovskite CaTiO₃ with 1 Ba for Ca in 8 formula units, made neutral, with its cations in a quasi-random order, stress-free: what makes it neutral changes"], "method": "Plane-wave PAW DFT in VASP 6.6.1 (a patched build, r10), at 0 K and without spin, in a neutral periodic cell, Ca₇BaTi₇ZrO₂₄. It has a cutoff of 600 eV, mostly the GW potentials, a correction for Pulay stress, and 8 k-points, moved a quarter of a step off Γ. Its cations' order is the one in that cell whose pair correlations are nearest to a random alloy's. The learned potential PET-MAD searched for distortions from 34 shaken starts, and PBEsol relaxed its lowest 3 minima and went on from the lowest. Each functional relaxed the atoms and the lattice itself, and went on downhill wherever a vibration at Γ was unstable, alone or with a strain, whose stiffness was taken from the learned potential. So only distortions with this cell's period were tried. Each other phase has its own search and relaxations, in a cell and on a k-mesh of its own. HSE06's energies are for the r²SCAN+rVV10 structures, as PBEsol's on a fine k-mesh plus the hybrid's change from it on a coarse one.", "definitions": "A formula unit is that of the undoped host, CaTiO₃, with its share of any added or missing atoms. Energies have no zero-point or thermal part, and no surfaces. A cell's framework is the bonds of the cations on Ti's sites, up to 1.3 times each one's mean length. The cell counts as its phase while it keeps most of the ideal framework's bonds, gains few others, and keeps roughly its shape, so it may be tilted, distorted, or rebuilt around a dopant. Coordinations are Hoppe's effective ones. Other compounds of these elements, which weren't tried, may lie lower.", "known_errors": ["These energies have no check against measurements for such oxides.", "In four cases, finer k-meshes moved these energies by up to 1.5 meV per formula unit (6% of that difference), and HSE06's by up to 4 meV (1% of that one).", "A doped cell is one arrangement, and not an average over them. So the arrangement, and the cell's shape, can decide the sign of a change, and of a trend with the share.", "The learned potential slightly favours polar forms. Of the first 135 cells that were searched again from another seed, two ended lower, by 1 and 4 meV per formula unit. "], "a_formula_unit_could_split_into": {"perovskite CaTiO₃": 0.875, "perovskite BaZrO₃": 0.125}, "its energy over the compounds into which it could split, in meV per formula unit": {"r²SCAN+rVV10": 147.2, "PBEsol": 123.3, "LDA": 145.2, "HSE06": 130.0, "methods_agree_on_the_sign": "yes"}, "each_phase_in_r²SCAN+rVV10": {"perovskite": {"space_group": "P1", "a_b_c_A": [3.893, 3.85, 3.889], "volume_per_formula_unit_A3": 58.28, "mean_bond_A_and_coordination": {"Ca": [2.472, 7.4], "Ba": [2.79, 11.6], "Ti": [1.936, 5.4], "Zr": [2.068, 5.9]}, "framework's_bonds": {"ideal": 48, "lost": 0, "new": 0}, "largest_shift_from_an_ideal_site_A": 0.54, "HSE06_gap_eV": 4.06}, "perovskite CaTiO₃": {"space_group": "Pnma", "a_b_c_A": [3.813, 3.813, 3.802], "volume_per_formula_unit_A3": 55.25, "mean_bond_A_and_coordination": {"Ca": [2.462, 7.7], "Ti": [1.953, 6.0]}, "framework's_bonds": {"ideal": 24, "lost": 0, "new": 0}, "largest_shift_from_an_ideal_site_A": 0.44, "HSE06_gap_eV": 3.97}, "perovskite BaZrO₃": {"space_group": "I4/mcm", "a_b_c_A": [4.192, 4.197, 4.192], "volume_per_formula_unit_A3": 73.77, "mean_bond_A_and_coordination": {"Ba": [2.96, 11.9], "Zr": [2.098, 6.0]}, "framework's_bonds": {"ideal": 24, "lost": 0, "new": 0}, "largest_shift_from_an_ideal_site_A": 0.1, "HSE06_gap_eV": 4.75}}, "run_times": ["a search with the learned potential PET-MAD, 3 runs (20 to 40 atoms): 70 to 465 s each on 16 vCPUs (AMD EPYC, Intel Xeon).", "PBEsol relaxation in VASP, 4 runs (40 atoms): 341 to 439 s each on 32 vCPUs (AMD EPYC, Intel Xeon).", "PBEsol forces on displaced atoms in VASP, 13 runs (40 atoms): 1,258 to 2,878 s each on 32 vCPUs (AMD EPYC, Intel Xeon).", "r²SCAN+rVV10 relaxation in VASP, 2 runs (40 atoms): 794 to 1,708 s each on 32 vCPUs (AMD EPYC).", "PBEsol permittivity and Born charges by perturbation theory in VASP, 2 runs (40 atoms): 1,602 to 2,228 s each on 32 vCPUs (AMD EPYC, Intel Xeon).", "r²SCAN+rVV10 forces on displaced atoms in VASP, 6 runs (40 atoms): 978 to 1,407 s each on 32 vCPUs (AMD EPYC, Intel Xeon).", "r²SCAN+rVV10 relaxation under constant forces in VASP, 5 runs (40 atoms): 767 to 2,040 s each on 32 vCPUs (Intel Xeon).", "r²SCAN+rVV10 levels on a fine mesh in VASP (40 atoms): 612 s on 32 vCPUs (AMD EPYC).", "PBEsol relaxation under constant forces in VASP, 2 runs (40 atoms): 950 to 1,031 s each on 32 vCPUs (AMD EPYC, Intel Xeon).", "PBEsol levels on a fine mesh in VASP, 2 runs (40 atoms): 535 to 676 s each on 32 vCPUs (AMD EPYC).", "LDA relaxation in VASP (40 atoms): 464 s on 32 vCPUs (AMD EPYC).", "LDA forces on displaced atoms in VASP, 3 runs (40 atoms): 266 to 1,495 s each on 32 vCPUs (AMD EPYC, Intel Xeon).", "LDA permittivity and Born charges by perturbation theory in VASP (40 atoms): 2,126 s on 32 vCPUs (AMD EPYC).", "LDA relaxation under constant forces in VASP, 2 runs (40 atoms): 380 to 444 s each on 32 vCPUs (Intel Xeon).", "LDA levels on a fine mesh in VASP (40 atoms): 566 s on 32 vCPUs (Intel Xeon).", "HSE06 single point in VASP, 3 runs (20 to 40 atoms): 317 to 1,216 s each on 32 vCPUs (AMD EPYC, Intel Xeon).", "dielectric-dependent hybrid single point in VASP (40 atoms): 847 s on 32 vCPUs (Intel Xeon).", "PBEsol relaxation in VASP, 6 runs (20 atoms): 103 to 1,376 s each on 16 vCPUs (AMD EPYC, Intel Xeon).", "PBEsol forces on displaced atoms in VASP, 3 runs (20 atoms): 582 to 1,087 s each on 16 vCPUs (AMD EPYC).", "r²SCAN+rVV10 relaxation in VASP, 3 runs (20 atoms): 630 to 1,271 s each on 16 vCPUs (AMD EPYC, Intel Xeon).", "PBEsol permittivity and Born charges by perturbation theory in VASP, 2 runs (20 atoms): 784 to 872 s each on 16 vCPUs (AMD EPYC).", "r²SCAN+rVV10 forces on displaced atoms in VASP, 5 runs (20 atoms): 498 to 1,099 s each on 16 vCPUs (AMD EPYC, Intel Xeon).", "LDA relaxation in VASP, 2 runs (20 atoms): 141 to 296 s each on 16 vCPUs (AMD EPYC).", "LDA forces on displaced atoms in VASP, 3 runs (20 atoms): 151 to 623 s each on 16 vCPUs (AMD EPYC).", "PBEsol levels on a fine mesh in VASP, 2 runs (20 atoms): 107 to 147 s each on 16 vCPUs (Intel Xeon)."]}